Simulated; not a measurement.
{"reaction": "AlCl3 + H → AlCl2 + HCl", "what": "Abstraction in the gas: H takes Cl from Al.", "about": "One reaction of two uncharged molecules in the gas. The first is a precursor for atomic layer or chemical vapour deposition, a fragment of one or the product of its earlier exchanges, and the other a co-reactant, etchant, by-product or radical that it may meet. Such reactions run where doses overlap, and are only analogues of those on a surface. The reaction was listed by rule, so the same pair may react faster in another way, and its molecules may never have been made. Each is taken as a monomer, though some, such as BH3 and many of Al's, dimerise. Formulas show which atoms are joined, and no multiple bonds.", "method": {"program": "PySCF 2.15.1, in Gaussian basis sets with density fitting. Elements beyond Kr have scalar-relativistic core potentials, and lighter ones no relativity.", "search": "The learned potential OrbMol-v2 searched each molecule's shapes, conformers and spins. It sought the path from random guesses with the bonds half made, and by drawing the free molecules together, and followed each saddle down on both sides. Isomers of one complex are taken to interconvert freely.", "structures": "The lowest few forms of each molecule and the lowest path's saddles were relaxed in ωB97X-D3(BJ), in def2-TZVP with def2-SVP on C and H. So were that path's intermediates, and the reactants' complex and the deepest one where the potential binds them by over 34 kJ/mol, in one whole spin. That functional also gave the harmonic vibrations (by finite differences), the dipoles, the Mayer bond orders and the Hirshfeld charges, whose free atoms are spherical, spin-restricted Hartree–Fock ones.", "energies": "Single points on those structures in def2-TZVPD, with no counterpoise correction. ωB97M-V is the main method, and each molecule has the spin that is lowest in it. Open shells are unrestricted, and so is a singlet saddle, pair's complex or molecule with a partly filled d shell, where ωB97X-D3(BJ) finds that lower. Those states were tested for stability only in that functional, from which the others start. The d⁰ molecules of Cr, Ru and Os were tested too, unless a doubt says otherwise, but are taken as open shells only where all four functionals prefer that by 8 kJ/mol or more, since exact exchange favours it. Other singlet molecules are restricted and untested. r²SCAN has no exact exchange, and usually puts barriers too low. Spin–orbit coupling is left out, but for the levels of free O, OH and halogen atoms, which are from separate first-order PBE0 runs in our DFT code.", "CCSD(T)": "On restricted Hartree–Fock orbitals with a frozen core, in def2-TZVPP, plus MP2's change on going to def2-QZVPP. It isn't extrapolated to a complete basis. Transition metals' outer s and p shells, and the d shells of Ga to Br and In to I, are correlated in these valence bases with no counterpoise correction, which overbinds their saddles and complexes (by up to 26 kJ/mol, or 39%, in a few tests in MP2).", "thermal_terms": "Ideal gases at 1 bar, of rigid rotors with unscaled harmonic vibrations, each in one conformer. The entropy of modes under about 100 cm⁻¹ is damped by Grimme's formula. All the methods share these terms.", "rates": "Transition-state theory from the free reactants over each saddle, with Eckart's tunnelling. That is in series with their meeting, as hard spheres 5 Å across, and with the products' parting, by detailed balance with such a meeting (or for a single product, with its falling apart at kT/h). They're forward rates, in the limit of high pressure, with any complex in a steady state. An error of 10 kJ/mol changes one eightfold at 300 °C. The shared entropies' error can be tenfold too, and isn't in the spread."}, "known_errors": ["Against measurements on small molecules, ωB97M-V missed three of our five marks. Its reaction enthalpies are off by 7 kJ/mol on average (8%) in 27 cases with no transition metal, which passed, and by 20 (24%) in 14 with one, which missed. Its 16 rates of abstraction are off threefold on average, which passed. Its 12 other rates are off twentyfold, and their changes between like cases by 106%, which missed. The worst are its only two of transition metals: Ti(NMe2)4 with NH3 is ten million times too slow, for no known reason, and Fe(CO)4 with H2, which changes spin, 20,000 times too fast. Its 20 activation energies are off by 7 kJ/mol (42%), which missed. In that order CCSD(T), which lacks that Ti case, is off by 6%, 16%, elevenfold, eightfold and 21%. Four more cases have no calculated rate. Nearly all the rates are of silanes and germanes, and none is of Mo, W, Ru, Rh or Ir, nor of an exchange between centres, a silylation, an addition to an oxo or a transfer of O.", "In 47 random cases with a rate, most of them small, a separate search from other random starts gave one over ten times higher in 1 (2%), by 300,000 times, and over ten times lower in 2.", "DFT refines only the potential's lowest saddle for a stage, unless that fails. "], "molecules": {"AlCl3": {"spin": "singlet", "reacting_bonds": ["Al–Cl 2.07 Å, order 1.27"], "charges_e": ["Al +0.54"], "dipole_D": 0.0, "symmetry_number": 6}, "H": {"spin": "doublet", "dipole_D": 0.0, "symmetry_number": 1}, "AlCl2": {"spin": "doublet", "charges_e": ["Al +0.41"], "dipole_D": 1.52, "symmetry_number": 2}, "HCl": {"spin": "singlet", "reacting_bonds": ["H–Cl 1.28 Å, order 0.99"], "dipole_D": 1.26, "symmetry_number": 1}}, "reaction_enthalpy_at_298_K_kJ_mol": {"ωB97M-V": 58.1, "PW6B95-D3(BJ)": 47.6, "PBE0-D3(BJ)": 47.7, "r²SCAN-D4": 47.9, "CCSD(T)": 53.6, "range": "10.5 kJ/mol, 21% of their mean size", "signs": "agree"}, "of_which_zero_point_kJ_mol": 12.2, "reaction_entropy_at_298_K_J_mol_K": 48.7, "ωB97M-V_reaction_free_energy_at_1_bar_kJ_mol": {"100 °C": 39.9, "200 °C": 35.4, "300 °C": 31.1, "400 °C": 27.0}, "paths": [{"whole_spin": "doublet", "tries": 240, "path": "The lowest found. A lower one may exist.", "stages": [{"saddle_between": "the reactants' complex and the products' complex, by descents in DFT", "imaginary_mode_cm-1": "627i", "enthalpy_over_the_free_reactants_at_298_K_kJ_mol": {"ωB97M-V": 65.4, "PW6B95-D3(BJ)": 50.1, "PBE0-D3(BJ)": 42.7, "r²SCAN-D4": 35.5, "CCSD(T)": 62.7, "range": "29.9 kJ/mol, 58% of their mean size", "signs": "agree"}, "of_which_zero_point_kJ_mol": 10.1, "entropy_at_298_K_J_mol_K": -80.2, "parting": ["Al–Cl 2.51 Å, order 0.49"], "forming": ["H–Cl 1.39 Å, order 0.68"], "other_bonds_between_the_two": ["Al–H 1.98 Å, order 0.32"], "charge_on_the_first_reactants_atoms_e": -0.08, "spin_on_them": 0.88, "structure_Å": "Al 0.00 0.00 0.00; Cl 0.33 -1.56 1.35; Cl -2.24 -0.46 -1.06; Cl 1.33 0.32 -1.58; H -1.87 0.61 -0.24"}], "lowest_complexes_found": [{"what": "the reactants' complex", "enthalpy_over_the_free_reactants_at_298_K_kJ_mol": {"ωB97M-V": -4.1, "PW6B95-D3(BJ)": -15.0, "PBE0-D3(BJ)": -15.2, "r²SCAN-D4": -26.1, "range": "22.0 kJ/mol, 146% of their mean size", "signs": "agree"}, "entropy_at_298_K_J_mol_K": -79.6, "parting": ["Al–Cl 2.08 Å, order 1.25"], "forming": ["H–Cl 2.98 Å, order 0.00"], "other_bonds_between_the_two": ["Al–H 2.10 Å, order 0.27"], "charge_on_the_first_reactants_atoms_e": -0.13, "spin_on_them": 0.28}]}], "rates": {"°C": [100, 200, 300, 400], "log10_rate_constant_cm3_per_molecule_and_s": {"ωB97M-V": [-19.7, -17.7, -16.3, -15.4], "PW6B95-D3(BJ)": [-17.6, -16.0, -15.0, -14.2], "PBE0-D3(BJ)": [-16.6, -15.2, -14.3, -13.7], "r²SCAN-D4": [-15.6, -14.4, -13.7, -13.1], "CCSD(T)": [-19.3, -17.4, -16.1, -15.2], "range": [4.1, 3.3, 2.6, 2.3]}, "ωB97M-V_log10_chance_per_collision": [-11.0, -9.1, -7.8, -6.9], "ωB97M-V_limited_at_300_°C_by": "a saddle", "ωB97M-V_tunnelling_factor_at_the_highest_saddle": [1.3, 1.2, 1.1, 1.1]}, "run_times": ["search over shapes, conformers and spins, with the learned potential OrbMol-v2, 3 runs (2 to 4 atoms): 9 to 13 s each on 4 vCPUs (AMD EPYC).", "ωB97X-D3(BJ) relaxations and vibrations, and single points in four functionals, in PySCF, 4 runs (1 to 4 atoms): 3 to 70 s each on 4 vCPUs (AMD EPYC).", "search for a reaction's path, with the learned potential OrbMol-v2, 2 runs (5 atoms): 112 to 168 s each on 16 vCPUs (AMD EPYC).", "ωB97X-D3(BJ) saddle search and vibrations, and single points in four functionals, in PySCF (5 atoms): 348 s on 8 vCPUs (AMD EPYC).", "ωB97X-D3(BJ) relaxation of a complex, its vibrations, and single points in four functionals, in PySCF (5 atoms): 128 s on 8 vCPUs (AMD EPYC).", "CCSD(T) in a triple-zeta basis, and MP2 in that and a quadruple-zeta one, in PySCF (5 atoms): 353 s on 8 vCPUs (AMD EPYC).", "CCSD(T) in a triple-zeta basis, and MP2 in that and a quadruple-zeta one, in PySCF, 4 runs (1 to 4 atoms): 2 to 82 s each on 4 vCPUs (AMD EPYC)."]}